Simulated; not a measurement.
{"series": "Adsorption of water and the alcohols, ROH, on amorphous HfO₂ with 6.7 OH per nm²", "what_changes": "the group R", "about": "These values are gathered from the members' own records, and the series may have further members that aren't given here. A pair of members is compared in the methods that have both. The methods disagree on it if two put it in opposite orders, each by more than any stated margin, and it's otherwise too close to tell if one is within that margin. Signs are counted likewise. A percentage is null where the mean size is within the margin. Agreement between methods doesn't show that they're right.", "quantities": [{"quantity": "adsorption energy, in eV", "methods_and_checks": ["Plane-wave PAW DFT, with one adsorbate in a periodic slab's cell. A learned potential proposed the poses, r²SCAN+rVV10 relaxed the best, and the other functionals took its lowest structure, which they relaxed again on metals and left as it was elsewhere, so another form may be lower in them. Each value is for the lowest structure found in which the adsorbate stays whole, counted from the clean slab and the free adsorbate, and is negative for binding. A member that reacted in every start, or in effect in its lowest structure, is missing. Reactions weren't searched for and no barrier was calculated, so a member with no remark on a lower product may be only metastable too. Members can also differ in their cell, as each one's coverage shows, and unlike surfaces in their slab's thickness and in how fully they're ended."], "members": [{"member": "H2O", "note": "0.8 per nm²; O bonded to the surface's Hf at 2.33 Å, hydrogen-bonded, reaching below the outermost atoms; its class is unchecked against measurements", "r²SCAN+rVV10": -0.96, "rev-vdW-DF2": -0.8, "RPBE-D3": -0.66, "HSE06-D3": -0.85, "ωB97M-V": -0.9}, {"member": "MeOH", "note": "0.8 per nm²; O bonded to the surface's Hf at 2.29 Å, hydrogen-bonded, reaching below the outermost atoms; its class is unchecked against measurements", "r²SCAN+rVV10": -1.14, "rev-vdW-DF2": -0.99, "RPBE-D3": -0.86, "HSE06-D3": -1.05, "ωB97M-V": -1.11}, {"member": "EtOH", "note": "0.8 per nm²; O bonded to the surface's Hf at 2.40 Å, reaching below the outermost atoms; its class is unchecked against measurements", "r²SCAN+rVV10": -1.13, "rev-vdW-DF2": -0.95, "RPBE-D3": -0.94, "HSE06-D3": -1.1, "ωB97M-V": -1.17}, {"member": "iPrOH", "note": "0.8 per nm²; O bonded to the surface's Hf at 2.39 Å, reaching below the outermost atoms; its class is unchecked against measurements", "r²SCAN+rVV10": -1.25, "rev-vdW-DF2": -1.06, "RPBE-D3": -1.07, "HSE06-D3": -1.26, "ωB97M-V": -1.32}, {"member": "BuOH", "note": "0.8 per nm²; O bonded to the surface's Hf at 2.26 Å, hydrogen-bonded, reaching below the outermost atoms; its class is unchecked against measurements", "r²SCAN+rVV10": -1.44, "rev-vdW-DF2": -1.21, "RPBE-D3": -1.16, "HSE06-D3": -1.43, "ωB97M-V": -1.46}, {"member": "tBuOH", "note": "0.8 per nm²; O bonded to the surface's Hf at 2.36 Å, reaching below the outermost atoms; its class is unchecked against measurements", "r²SCAN+rVV10": -1.22, "rev-vdW-DF2": -1.02, "RPBE-D3": -1.02, "HSE06-D3": -1.25, "ωB97M-V": -1.31}], "agreement": {"margin": 0.05, "all methods": {"on_each_member's_sign": {"agree": 6, "disagree": 0}, "on_each_pair's_order": {"agree": 12, "disagree": 0, "too_close_to_tell": 3}}, "rev-vdW-DF2 against r²SCAN+rVV10": {"on_each_member's_sign": {"agree": 6, "disagree": 0}, "on_each_pair's_order": {"agree": 12, "disagree": 0, "too_close_to_tell": 3}, "mean_difference": 0.185, "mean_absolute_difference_as_percent_of_the_mean_size": 15.5, "mean_absolute_difference_in_changes_between_members_as_percent_of_their_mean_size": 18.7}, "RPBE-D3 against r²SCAN+rVV10": {"on_each_member's_sign": {"agree": 6, "disagree": 0}, "on_each_pair's_order": {"agree": 13, "disagree": 0, "too_close_to_tell": 2}, "mean_difference": 0.238, "mean_absolute_difference_as_percent_of_the_mean_size": 20.0, "mean_absolute_difference_in_changes_between_members_as_percent_of_their_mean_size": 33.5}, "HSE06-D3 against r²SCAN+rVV10": {"on_each_member's_sign": {"agree": 6, "disagree": 0}, "on_each_pair's_order": {"agree": 13, "disagree": 0, "too_close_to_tell": 2}, "mean_difference": 0.0333, "mean_absolute_difference_as_percent_of_the_mean_size": 3.9, "mean_absolute_difference_in_changes_between_members_as_percent_of_their_mean_size": 35.9}, "ωB97M-V against r²SCAN+rVV10": {"on_each_member's_sign": {"agree": 6, "disagree": 0}, "on_each_pair's_order": {"agree": 13, "disagree": 0, "too_close_to_tell": 2}, "mean_difference": -0.0217, "mean_absolute_difference_as_percent_of_the_mean_size": 4.3, "mean_absolute_difference_in_changes_between_members_as_percent_of_their_mean_size": 37.7}}}]}